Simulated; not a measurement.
{"reaction": "Ir(EtCp) + HI → IrH(EtCp)I", "what": "Oxidative addition in the gas: the metal inserts into the I–H bond of HI.", "abbreviations": {"EtCp": "ethylcyclopentadienyl, C7H9"}, "about": "One reaction of two uncharged molecules in the gas. The first is a precursor for atomic layer or chemical vapour deposition, a fragment of one or the product of its earlier exchanges, and the other a co-reactant, etchant, by-product or radical that it may meet. Such reactions run where doses overlap, and are only analogues of those on a surface. The reaction was listed by rule, so the same pair may react faster in another way, and its molecules may never have been made. Each is taken as a monomer, though some, such as BH3 and many of Al's, dimerise. Formulas show which atoms are joined, and no multiple bonds.", "method": {"program": "PySCF 2.15.1, in Gaussian basis sets with density fitting. Elements beyond Kr have scalar-relativistic core potentials, and lighter ones no relativity.", "search": "The learned potential OrbMol-v2 searched each molecule's shapes, conformers and spins. It sought the path from random guesses with the bonds half made, and by drawing the free molecules together, and followed each saddle down on both sides. Isomers of one complex are taken to interconvert freely.", "structures": "The lowest few forms of each molecule and the lowest path's saddles were relaxed in ωB97X-D3(BJ), in def2-TZVP with def2-SVP on C and H. So were that path's intermediates, and the reactants' complex and the deepest one where the potential binds them by over 34 kJ/mol, in one whole spin. That functional also gave the harmonic vibrations (by finite differences), the dipoles, the Mayer bond orders and the Hirshfeld charges, whose free atoms are spherical, spin-restricted Hartree–Fock ones.", "energies": "Single points on those structures in def2-TZVPD, with no counterpoise correction. ωB97M-V is the main method, and each molecule has the spin that is lowest in it. Open shells are unrestricted, and so is a singlet saddle, pair's complex or molecule with a partly filled d shell, where ωB97X-D3(BJ) finds that lower. Those states were tested for stability only in that functional, from which the others start. The d⁰ molecules of Cr, Ru and Os were tested too, unless a doubt says otherwise, but are taken as open shells only where all four functionals prefer that by 8 kJ/mol or more, since exact exchange favours it. Other singlet molecules are restricted and untested. r²SCAN has no exact exchange, and usually puts barriers too low. Spin–orbit coupling is left out, but for the levels of free O, OH and halogen atoms, which are from separate first-order PBE0 runs in our DFT code.", "CCSD(T)": "On restricted Hartree–Fock orbitals with a frozen core, in def2-TZVPP, plus MP2's change on going to def2-QZVPP. It isn't extrapolated to a complete basis. Transition metals' outer s and p shells, and the d shells of Ga to Br and In to I, are correlated in these valence bases with no counterpoise correction, which overbinds their saddles and complexes (by up to 26 kJ/mol, or 39%, in a few tests in MP2).", "thermal_terms": "Ideal gases at 1 bar, of rigid rotors with unscaled harmonic vibrations, each in one conformer. The entropy of modes under about 100 cm⁻¹ is damped by Grimme's formula. All the methods share these terms.", "rates": "Transition-state theory from the free reactants over each saddle, with Eckart's tunnelling. That is in series with their meeting, as hard spheres 5 Å across, and with the products' parting, by detailed balance with such a meeting (or for a single product, with its falling apart at kT/h). They're forward rates, in the limit of high pressure, with any complex in a steady state. An error of 10 kJ/mol changes one eightfold at 300 °C. The shared entropies' error can be tenfold too, and isn't in the spread."}, "known_errors": ["Against measurements on small molecules, ωB97M-V missed three of our five marks. Its reaction enthalpies are off by 7 kJ/mol on average (8%) in 27 cases with no transition metal, which passed, and by 20 (24%) in 14 with one, which missed. Its 16 rates of abstraction are off threefold on average, which passed. Its 12 other rates are off twentyfold, and their changes between like cases by 106%, which missed. The worst are its only two of transition metals: Ti(NMe2)4 with NH3 is ten million times too slow, for no known reason, and Fe(CO)4 with H2, which changes spin, 20,000 times too fast. Its 20 activation energies are off by 7 kJ/mol (42%), which missed. In that order CCSD(T), which lacks that Ti case, is off by 6%, 16%, elevenfold, eightfold and 21%. Four more cases have no calculated rate. Nearly all the rates are of silanes and germanes, and none is of Mo, W, Ru, Rh or Ir, nor of an exchange between centres, a silylation, an addition to an oxo or a transfer of O.", "In 47 random cases with a rate, most of them small, a separate search from other random starts gave one over ten times higher in 1 (2%), by 300,000 times, and over ten times lower in 2.", "DFT refines only the potential's lowest saddle for a stage, unless that fails. "], "molecules": {"Ir(EtCp)": {"spin": "triplet", "other_spins_over_it_kJ_mol": {"singlet": {"ωB97M-V": 31.9, "PW6B95-D3(BJ)": 19.2, "PBE0-D3(BJ)": 24.8, "r²SCAN-D4": 25.7}}, "charges_e": ["Ir +0.04"], "dipole_D": 0.47, "symmetry_number": 1}, "HI": {"spin": "singlet", "reacting_bonds": ["I–H 1.61 Å, order 0.99"], "charges_e": ["I -0.06"], "dipole_D": 0.51, "symmetry_number": 1}, "IrH(EtCp)I": {"spin": "singlet", "reacting_bonds": ["Ir–I 2.55 Å, order 0.97", "Ir–H 1.60 Å, order 0.93"], "charges_e": ["Ir +0.09"], "dipole_D": 5.84, "symmetry_number": 1}}, "the_parted_bond_in_the_product": "I–H 2.94 Å, order 0.00", "reaction_enthalpy_at_298_K_kJ_mol": {"ωB97M-V": -377.4, "PW6B95-D3(BJ)": -383.7, "PBE0-D3(BJ)": -387.3, "r²SCAN-D4": -388.3, "CCSD(T)": -405.1, "range": "27.7 kJ/mol, 7% of their mean size", "signs": "agree"}, "of_which_zero_point_kJ_mol": 14.3, "reaction_entropy_at_298_K_J_mol_K": -167.6, "ωB97M-V_reaction_free_energy_at_1_bar_kJ_mol": {"100 °C": -314.3, "200 °C": -296.8, "300 °C": -279.3, "400 °C": -261.8}, "paths": [{"whole_spin": "singlet", "tries": 88, "path": "The lowest found. A lower one may exist.", "stages": [{"no_barrier": "On the potential the free reactants can fall together into the product with no barrier. ωB97X-D3(BJ) single points at 24 places on that approach, from +44 to -420 kJ/mol over those molecules in their lowest spins, show none over 4 kJ/mol, though one between two of them wouldn't show, and that functional and basis tend to bind more than ωB97M-V does."}]}, {"whole_spin": "triplet", "tries": 208, "path": "The lowest found. A lower one may exist.", "stages": [{"saddle_between": "the reactants' complex and the product, by descents on the potential, whose saddle is like this one", "imaginary_mode_cm-1": "795i", "enthalpy_over_the_free_reactants_at_298_K_kJ_mol": {"ωB97M-V": -100.4, "PBE0-D3(BJ)": -107.9, "r²SCAN-D4": -104.5, "range": "7.5 kJ/mol, 7% of their mean size", "signs": "agree"}, "of_which_zero_point_kJ_mol": 2.1, "entropy_at_298_K_J_mol_K": -134.9, "parting": ["I–H 1.64 Å, order 0.88"], "forming": ["Ir–I 2.59 Å, order 0.63", "Ir–H 2.53 Å, order 0.09"], "charge_on_the_first_reactants_atoms_e": -0.19, "spin_on_them": 1.79, "structure_Å": "Ir 0.00 0.00 0.00; C 0.87 2.95 -2.16; H 0.68 1.95 -2.58; H -0.09 3.47 -2.06; H 1.49 3.52 -2.88; C 1.58 2.82 -0.81; H 1.79 3.83 -0.41; H 2.56 2.34 -0.95; C 0.81 2.05 0.22; C -0.60 2.13 0.49; H -1.32 2.72 -0.08; C -0.90 1.31 1.62; H -1.89 1.16 2.06; C 0.32 0.71 2.08; H 0.43 0.06 2.94; C 1.37 1.16 1.21; H 2.43 0.94 1.32; I -1.32 -1.54 -1.61; H 0.25 -1.41 -2.09"}], "lowest_complexes_found": [{"what": "the reactants' complex", "enthalpy_over_the_free_reactants_at_298_K_kJ_mol": {"ωB97M-V": -119.7, "PW6B95-D3(BJ)": -120.8, "PBE0-D3(BJ)": -127.6, "r²SCAN-D4": -124.4, "range": "7.9 kJ/mol, 6% of their mean size", "signs": "agree"}, "entropy_at_298_K_J_mol_K": -139.2, "parting": ["I–H 1.62 Å, order 0.93"], "forming": ["Ir–I 2.54 Å, order 0.73", "Ir–H 3.39 Å, order 0.03"], "charge_on_the_first_reactants_atoms_e": -0.19, "spin_on_them": 1.88}]}], "rates": {"whole_spin": "singlet", "no_saddle": "The methods enter only by the reaction's free energy, so their agreement says nothing of the rate's error.", "°C": [100, 200, 300, 400], "log10_rate_constant_cm3_per_molecule_and_s": {"hard spheres": [-9.6, -9.6, -9.5, -9.5]}, "ωB97M-V_log10_chance_per_collision": [0.0, 0.0, 0.0, 0.0], "ωB97M-V_limited_at_300_°C_by": "the reactants' meeting, so this is only a ceiling, and the need to line up can make the real rate far lower"}, "doubts": ["A single product has to lose its energy in collisions, so at a reactor's low pressure the rate can be far lower, or the product may fall apart in another way.", "An open 5d shell has strong spin–orbit coupling, which is left out, and can move these energies by tens of kJ/mol.", "Some of these results are doubtful; see the notes after them."], "notes_on_the_results": {"doubts": ["The triplet saddle didn't converge in PW6B95-D3(BJ).", "The rate is the singlet path's, which the reactants in their lowest spins can reach only by a change of spin. That crossing wasn't calculated, and can make it far slower."]}, "run_times": ["search over shapes, conformers and spins, with the learned potential OrbMol-v2, 3 runs (2 to 19 atoms): 7 to 143 s each on 4 vCPUs (AMD EPYC, Intel Xeon).", "ωB97X-D3(BJ) relaxations and vibrations, and single points in four functionals, in PySCF, 2 runs (17 to 19 atoms): 2,055 to 2,548 s each on 16 vCPUs (AMD EPYC).", "ωB97X-D3(BJ) relaxations and vibrations, and single points in four functionals, in PySCF (2 atoms): 11 s on 4 vCPUs (AMD EPYC).", "search for a reaction's path, with the learned potential OrbMol-v2, 3 runs (19 atoms): 194 to 540 s each on 16 vCPUs (AMD EPYC, Intel Xeon).", "ωB97X-D3(BJ) single points along a path, in PySCF (19 atoms): 1,520 s on 8 vCPUs (AMD EPYC).", "ωB97X-D3(BJ) saddle search and vibrations, and single points in four functionals, in PySCF (19 atoms): 6,538 s on 8 vCPUs (AMD EPYC).", "ωB97X-D3(BJ) relaxation of a complex, its vibrations, and single points in four functionals, in PySCF (19 atoms): 2,383 s on 8 vCPUs (AMD EPYC).", "CCSD(T) in a triple-zeta basis, and MP2 in that and a quadruple-zeta one, in PySCF, 2 runs (17 to 19 atoms): 7,792 to 21,316 s each on 32 vCPUs (AMD EPYC).", "CCSD(T) in a triple-zeta basis, and MP2 in that and a quadruple-zeta one, in PySCF (2 atoms): 5 s on 4 vCPUs (AMD EPYC)."]}